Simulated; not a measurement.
{"formula": "K3YAs2O6", "space_group": "P-3m1", "property": "orbital make-up of the electronic states", "method": {"name": "r²SCAN, with Löwdin's projections of the states", "program": "our DFT code", "known_error": "In our tests on 61 crystals, our DFT code and VASP agreed within 0.05 eV on a centre and 1 point on a share nine times in ten, but another choice of orbitals often changes a share by 10 to 60% of itself, and typically moves a centre by 0.1 eV, or by 0.3 for an early metal's d and 0.7 for a metal's p."}, "notes": ["Our DFT code projects the states on free atoms' orbitals, made orthogonal by Löwdin's method, and our own script averages over energy, so counts and shares are approximate.", "A shell's centre is the mean energy of the middle 80% of its filled states, over all its element's atoms, and its marks are the means around their 10% and 90% points. Its count includes its share of the bonds, so a formally empty shell has one too.", "What a shell has below the lowest energy that is counted, as in the 2s bands of N, O and F, is left out, so its count can be short.", "Energies are from the valence-band top, and states are counted down to −12 eV, or −17 for K 3p and As 4s. A shell may have gaps between its marks, so its centre is a mean and needn't be a level. Weight in a distant band can pull a mark far out, and the centre too.", "The shares of the highest filled and the lowest empty state are means over any states that are degenerate with them. Those within 0.3 eV can differ, since a flatter band nearby can outweigh that state.", "The d shell of Y is wide enough to take in part of the neighbours' states, so its weight in the filled states can be too high.", "The remaining notes are on the crystal's structure and ground state.", "The gap in r²SCAN is typically 20 to 30% too narrow, by our tests."], "caution": "Some of these results are doubtful; see the notes after them.", "values": {"filled_shells": {"K 3p": {"electrons_per_atom": 6.0, "centre_eV": -12.53, "lower_mark_eV": -12.7, "upper_mark_eV": -12.4}, "Y 4d": {"electrons_per_atom": 1.3, "centre_eV": -3.15, "lower_mark_eV": -6.1, "upper_mark_eV": -1.0}, "As 4s": {"electrons_per_atom": 1.1, "centre_eV": -7.19, "lower_mark_eV": -9.0, "upper_mark_eV": -0.5}, "As 4p": {"electrons_per_atom": 1.8, "centre_eV": -3.71, "lower_mark_eV": -5.1, "upper_mark_eV": -0.5}, "O 2p": {"electrons_per_atom": 5.0, "centre_eV": -2.6, "lower_mark_eV": -5.5, "upper_mark_eV": -1.0}}, "shares_within_0.3_eV_of_the_valence_band_top_percent": {"O 2p": 59, "As 4p": 20, "As 4s": 15, "Y 4d": 2, "the rest": 6}, "shares_within_0.3_eV_of_the_conduction_band_bottom_percent": {"As 4p": 37, "O 2p": 12, "Y 4d": 7, "As 4s": 1, "the rest": 42}, "shares_of_the_highest_filled_state_percent": {"O 2p": 56, "As 4p": 22, "As 4s": 17, "the rest": 5}, "shares_of_the_lowest_empty_state_percent": {"As 4p": 37, "O 2p": 12, "Y 4d": 4, "the rest": 47}}, "structure": {"cell": {"a": 5.848, "c": 7.011}, "sites": [["K", "1a", 0, 0, 0], ["K", "2d", "1/3", "2/3", 0.336], ["Y", "1b", 0, 0, 0.5], ["As", "2d", "1/3", "2/3", 0.8049], ["O", "6i", 0.1789, 0.8211, 0.69]], "relaxed_in": "r²SCAN", "starting_structure": "a guess, made by putting other elements into another crystal's structure, and relaxing or resizing it with learned potentials"}, "ground_state": {"method": "r²SCAN", "program": "our DFT code", "energy_above_hull_meV_per_atom": 0, "magnetic_order": "none"}, "notes_on_the_results": {"notes": ["The highest energy at which K 3p holds most of the states is −12.38 eV, and the next band begins 3.15 eV above that.", "The rest of the states lies in shells that aren't named, such as most elements' outer s, or in no orbital, as between the atoms. At the conduction-band bottom it is so large that the named shells are a poor description. Most metals' empty p shells aren't projected on, so their neighbours' counts and shares take in part of that weight."]}, "run_times": {"this_property": ["Our DFT code, r²SCAN single point with density of states (12 atoms, 100 k-points, 968-point k-mesh for the density of states): 8 s on 16 vCPUs (AMD EPYC)."]}}